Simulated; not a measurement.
{"property": "how strain changes a point defect's energies", "host": "monoclinic HfO2", "formula": "HfO2", "defect": "a vacancy of O", "symbol": "v_O", "method": "Plane-wave PAW DFT, in a supercell of 144 sites with one k-point away from Γ, Gaussian smearing of 0.01 eV and no symmetry, at 0 K and without vibrations, dispersion or spin–orbit coupling. Each charge starts from its own lowest site, structure and spin, which a search of many sites, rebonded shapes and random moves had found in r²SCAN and HSE06, without strain and with an older build. HSE06 relaxed the atoms to 0.005 eV/Å without strain, and to 0.01 at each strain of the series. DD-r²SCAN and r²SCAN each moved the atoms again, without strain. Each method has its own lattice and elastic constants, and its cutoff's middle is 510 eV in HSE06, 570 eV in DD-r²SCAN and 570 eV in r²SCAN. DD-r²SCAN is a dielectric-dependent global hybrid on r²SCAN, whose 22.0% of exact exchange is the inverse of r²SCAN's optical permittivity. Each relaxed cell was searched for lower electronic states, with an open shell's net spin held. A strained one starts from the unstrained structure and magnetic order, so another form may come lower under strain. Dipoles come from the stress less the perfect supercell's, averaged over the defect's own symmetry. Charged formation energies have Kumagai and Oba's correction, with r²SCAN's static permittivity and its slope in the strain. Their dipoles take the band edge's own slope, in place of the program's estimated offset.", "known_error": "Against measurements, and as a share of their mean size, HSE06 missed the volumes of 12 dopants in Si, Ge, GaAs and diamond by 20% on average, the pressure shifts of 16 levels in Si, Ge, GaAs and InP by 19%, and the traceless dipoles of 6 defects in Si and diamond by 26%, with every clear sign right. Most of those levels' shifts are largely the band's own. No other host was checked, and so no oxide or nitride.", "definitions": "Strain and stress are positive in tension. The conventional cell's a lies along x and its b in the plane of x and y, and tensors are listed as xx, yy, zz, yz, xz and xy. The elastic dipole is minus the formation energy's slope in the strain, with the atoms' chemical potentials fixed. The relaxation volume is that energy's slope in the pressure, where 1 Å³ is 6.24 meV/GPa. It's the crystal's change of volume at a fixed number of sites. An atom's listed neighbours are only its nearest, and may leave out bonds that are over about a tenth longer. So these volumes and the series leave out the new site that a vacancy's atom may take elsewhere, which its formation volume and enthalpy would include. A charged defect's values depend on where its electrons go, and have the Fermi level tied to the valence band's top unless they name the conduction band. Where a strain splits either edge, dipoles and slopes take its mean, while the series takes the highest valence state and the lowest conduction one. Under biaxial strain the crystal is a film on the named plane with a free face, and under uniaxial stress a bar along the named direction with free sides, both by linear elasticity. The values hold only for the printed form and its copies under the host's symmetry. Any form on an unlike site or along an unlike bond wasn't strained, though it can lie close in energy and have slopes of the other sign.", "notes": ["By the search it can also take the charge -2 and -1, at which it wasn't strained.", "All the methods share a supercell and k-point that needn't have the host's symmetry. Where an unpaired electron has nearly equal orbitals to choose from, that can pick one or turn the dipole."], "host_crystal": {"space_group": "P2_1/c", "a_b_c_Å": {"HSE06": [5.127, 5.174, 5.302], "DD-r²SCAN": [5.102, 5.164, 5.274], "r²SCAN": [5.113, 5.182, 5.295]}, "β_in_HSE06_degrees": 99.6, "volume_per_atom_Å3": {"HSE06": 11.56, "DD-r²SCAN": 11.42, "r²SCAN": 11.53}, "bulk_modulus_GPa": {"HSE06": 209, "DD-r²SCAN": 202, "r²SCAN": 195}, "elastic_constants_in_HSE06_GPa": {"C11": 358, "C12": 180, "C13": 107, "C15": 45, "C22": 421, "C23": 174, "C25": -9, "C33": 305, "C35": 2, "C44": 97, "C46": -11, "C55": 101, "C66": 141}, "band_gap_eV": {"HSE06": 5.72, "DD-r²SCAN": 6.59, "r²SCAN": 4.59}, "gap_under_pressure_meV_per_GPa": {"HSE06": 0.4, "DD-r²SCAN": 7.8, "r²SCAN": 5.4}, "dipole_to_add_per_unit_charge_for_the_conduction_band_in_HSE06_eV": [0.9, 1.7, -2.1, 0.0, -2.7, 0.0]}, "states": [{"charge": 2, "net_spin_μB": 0, "structure_in_HSE06": {"point_group_within_0.1_Å": "1", "in_words": "A site of O, which in the perfect crystal has 3 neighbours at a mean 2.08 Å, is empty, with 3 Hf at 2.28 to 2.30 Å from its middle. The host's other largest moves are O by 0.39 Å.", "nearest_atoms_Å": ["O 1.95 0.44 0.79", "Hf 1.32 1.68 -0.82", "Hf -1.94 -1.17 -0.32", "Hf 0.78 -0.75 2.04"]}, "elastic_dipole_eV": {"HSE06": [-2.4, 2.1, 3.6, 0.2, 1.8, 4.4], "DD-r²SCAN": [-3.1, 2.2, 2.0, 0.2, 2.1, 4.4], "r²SCAN": [-2.6, 2.2, 2.2, 0.2, 1.8, 4.2]}, "relaxation_volume_Å3": {"HSE06": 0.5, "DD-r²SCAN": -0.5, "r²SCAN": -0.2}, "relaxation_volume_with_the_Fermi_level_at_the_conduction_band_Å3": {"HSE06": 0.7, "DD-r²SCAN": 2.0, "r²SCAN": 1.6}, "slopes_of_the_formation_energy": {"meV_per_%_of_biaxial_strain": {"(0 0 1)": {"HSE06": 42, "DD-r²SCAN": 35, "r²SCAN": 31}}, "meV_per_%_of_strain_under_uniaxial_stress": {"[1 0 0]": {"HSE06": 45, "DD-r²SCAN": 52, "r²SCAN": 47}}}}, {"charge": 1, "net_spin_μB": 1, "structure_in_HSE06": {"point_group_within_0.04_Å": "1", "in_words": "A site of O, which in the perfect crystal has 3 neighbours at a mean 2.08 Å, is empty, with 3 Hf at 2.15 to 2.21 Å from its middle. The largest moments, in μB, are 0.27 on Hf, 0.22 on Hf and 0.21 on Hf.", "nearest_atoms_Å": ["Hf 1.24 1.59 -0.74", "Hf -1.81 -1.12 -0.28", "Hf 0.75 -0.69 1.97"]}, "elastic_dipole_eV": {"HSE06": [-3.7, -1.1, -0.6, 0.6, 0.6, 1.3], "DD-r²SCAN": [-4.1, -1.2, -1.1, 0.6, 0.7, 1.1], "r²SCAN": [-3.7, -1.0, -0.9, 0.7, 0.6, 1.1]}, "relaxation_volume_Å3": {"HSE06": -1.5, "DD-r²SCAN": -2.0, "r²SCAN": -1.8}, "relaxation_volume_with_the_Fermi_level_at_the_conduction_band_Å3": {"HSE06": -1.5, "DD-r²SCAN": -0.7, "r²SCAN": -1.0}, "slopes_of_the_formation_energy": {"meV_per_%_of_biaxial_strain": {"(0 0 1)": {"HSE06": 45, "DD-r²SCAN": 44, "r²SCAN": 40}}, "meV_per_%_of_strain_under_uniaxial_stress": {"[1 0 0]": {"HSE06": 35, "DD-r²SCAN": 38, "r²SCAN": 35}}}}, {"charge": 0, "net_spin_μB": 0, "structure_in_HSE06": {"point_group_within_0.1_Å": "1", "in_words": "A site of O, which in the perfect crystal has 4 neighbours at a mean 2.20 Å, is empty, with 4 Hf at 2.13 to 2.25 Å from its middle.", "nearest_atoms_Å": ["Hf 0.63 -1.47 1.41", "Hf -1.57 1.10 0.98", "Hf -1.15 -1.04 -1.62", "Hf 1.09 1.55 -1.20"]}, "elastic_dipole_eV": {"HSE06": [-1.1, -1.5, -2.2, -0.5, 0.0, 0.2], "DD-r²SCAN": [-1.1, -1.6, -2.4, -0.5, 0.0, 0.2], "r²SCAN": [-1.1, -1.5, -2.5, -0.5, 0.0, 0.1]}, "relaxation_volume_Å3": {"HSE06": -1.3, "DD-r²SCAN": -1.4, "r²SCAN": -1.5}, "slopes_of_the_formation_energy": {"meV_per_%_of_biaxial_strain": {"(0 0 1)": {"HSE06": 6, "DD-r²SCAN": 4, "r²SCAN": 3}}, "meV_per_%_of_strain_under_uniaxial_stress": {"[1 0 0]": {"HSE06": 2, "DD-r²SCAN": 3, "r²SCAN": 3}}}}], "levels": [{"transition": "(+2/+1)", "above_the_valence_band_eV": {"HSE06": 3.65, "DD-r²SCAN": 4.03, "r²SCAN": 2.85}, "growth_of_its_distance_from_the_valence_band_meV_per_GPa": {"HSE06": -13, "DD-r²SCAN": -9, "r²SCAN": -10}, "growth_of_its_distance_from_the_conduction_band_meV_per_GPa": {"HSE06": 13, "DD-r²SCAN": 17, "r²SCAN": 16}}, {"transition": "(+1/0)", "notes": ["These charges' lowest forms are different centres, on unlike sites. So this level and its shifts hold only if the defect can move from one to the other."], "above_the_valence_band_eV": {"HSE06": 4.03, "DD-r²SCAN": 4.57, "r²SCAN": 3.29}, "growth_of_its_distance_from_the_valence_band_meV_per_GPa": {"HSE06": 2, "DD-r²SCAN": 3, "r²SCAN": 2}, "growth_of_its_distance_from_the_conduction_band_meV_per_GPa": {"HSE06": -1, "DD-r²SCAN": 4, "r²SCAN": 3}}], "agreement_of_the_methods": "Each of the defect's volumes and slopes has 3 methods. Of the 11 that aren't close to zero, they differ on the sign of 1 (the shift of (+1/0) from the conduction band), and their range is a median 23% of the largest size. They agree on the order of the charges' volumes.", "series_in_HSE06": {"hydrostatic_pressure": {"volume_change_%": [-1.5, 0.0, 1.5], "pressure_GPa": [3.05, 0.0, -3.16], "band_gap_eV": [5.732, 5.718, 5.723], "charge_+2": {"change_in_formation_energy_meV": [-2, 0, -26], "the_same_at_the_conduction_band_meV": [26, 0, -16], "mean_distance_from_an_empty_site_of_O_to_its_neighbours_Å": [2.281, 2.294, 2.309]}, "charge_+1": {"change_in_formation_energy_meV": [-36, 0, 20], "the_same_at_the_conduction_band_meV": [-23, 0, 25], "mean_distance_from_an_empty_site_of_O_to_its_neighbours_Å": [2.154, 2.168, 2.184]}, "charge_0": {"change_in_formation_energy_meV": [-30, 0, 20], "mean_distance_from_an_empty_site_of_O_to_its_neighbours_Å": [2.175, 2.191, 2.208]}, "(+2/+1)_above_the_valence_band_eV": [3.613, 3.648, 3.694], "(+1/0)_between_different_centres_above_the_valence_band_eV": [4.032, 4.025, 4.025]}, "biaxial_strain_on_(0 0 1)": {"strain_%": [-2.0, -1.0, 0.0, 1.0, 2.0], "stress_GPa": [-8.91, -4.41, 0.0, 4.24, 8.28], "volume_change_per_unit_strain": 1.08, "band_gap_eV": [5.882, 5.782, 5.718, 5.67, 5.63], "rise_of_the_valence_top_beyond_its_mean_slope_meV": [-37, -8, 0, -7, -28], "charge_+2": {"change_in_formation_energy_meV": [-178, -63, 0, 19, -1], "the_same_at_the_conduction_band_meV": [149, 64, 0, -78, -178], "mean_distance_from_an_empty_site_of_O_to_its_neighbours_Å": [2.265, 2.279, 2.294, 2.309, 2.324]}, "charge_+1": {"change_in_formation_energy_meV": [-149, -58, 0, 31, 38], "the_same_at_the_conduction_band_meV": [15, 6, 0, -17, -50], "mean_distance_from_an_empty_site_of_O_to_its_neighbours_Å": [2.133, 2.15, 2.168, 2.186, 2.204]}, "charge_0": {"change_in_formation_energy_meV": [-45, -14, 0, -1, -16], "mean_distance_from_an_empty_site_of_O_to_its_neighbours_Å": [2.172, 2.181, 2.191, 2.202, 2.212]}, "(+2/+1)_above_the_valence_band_eV": [3.677, 3.653, 3.648, 3.66, 3.687], "(+1/0)_between_different_centres_above_the_valence_band_eV": [4.129, 4.07, 4.025, 3.993, 3.971]}, "uniaxial_stress_along_[1 0 0]": {"strain_%": [-1.0, 0.0, 1.0], "stress_GPa": [-2.48, 0.0, 2.59], "volume_change_per_unit_strain": 0.49, "band_gap_eV": [5.737, 5.718, 5.7], "charge_+2": {"change_in_formation_energy_meV": [-47, 0, 39], "the_same_at_the_conduction_band_meV": [-10, 0, 3], "mean_distance_from_an_empty_site_of_O_to_its_neighbours_Å": [2.29, 2.294, 2.298]}, "charge_+1": {"change_in_formation_energy_meV": [-36, 0, 31], "the_same_at_the_conduction_band_meV": [-18, 0, 13], "mean_distance_from_an_empty_site_of_O_to_its_neighbours_Å": [2.164, 2.168, 2.172]}, "charge_0": {"change_in_formation_energy_meV": [-4, 0, 0], "mean_distance_from_an_empty_site_of_O_to_its_neighbours_Å": [2.188, 2.191, 2.195]}, "(+2/+1)_above_the_valence_band_eV": [3.658, 3.648, 3.64], "(+1/0)_between_different_centres_above_the_valence_band_eV": [4.058, 4.025, 3.994]}}, "run_times": ["HSE06 relaxation and search for lower states of the perfect supercell, in the DFT code (144 atoms): 42 s on one H200.", "HSE06 relaxation and search for lower states, in the DFT code, 3 runs (143 atoms): 44 to 53 s each on one H200.", "HSE06 relaxations and searches for lower states under strain of the perfect supercell, in the DFT code, 2 runs (144 atoms): 76 to 92 s each on one H200.", "HSE06 relaxations and searches for lower states under strain of the perfect supercell, in the DFT code (144 atoms): 138 s on one H100.", "HSE06 relaxations and searches for lower states under strain, in the DFT code, 3 runs (143 atoms): 229 to 308 s each on one H200.", "DD-r²SCAN relaxation and search for lower states of the perfect supercell, in the DFT code (144 atoms): 56 s on one H200.", "DD-r²SCAN relaxation and search for lower states, in the DFT code, 3 runs (143 atoms): 61 to 64 s each on one H200.", "r²SCAN relaxation and search for lower states of the perfect supercell, in the DFT code (144 atoms): 178 s on 16 vCPUs (AMD EPYC).", "r²SCAN relaxation and search for lower states, in the DFT code, 3 runs (143 atoms): 126 to 234 s each on 16 vCPUs (AMD EPYC)."]}